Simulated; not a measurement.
{"material": "I4₁/a CaMoO₄(001) on I-42m Cu₂ZnGeS₄(001)", "family": "junctions of semiconductors and insulators", "design": {"substrate": "Cu2ZnGeS4", "film": "CaMoO4", "fit": 1}, "method": "One abrupt interface between two stoichiometric slabs in vacuum, at 0 K, with the film strained to the substrate. Indices are on the axes of each space group's standard setting. Each crystal was relaxed beforehand in r²SCAN+rVV10 in VASP. The learned potential PET-MAD ranked its faces and endings, and with D3 chose the arrangement, and but for magnetic metals and some other magnets set the film's thinning and inner displacements and each slab's far face, which DFT holds as they are. r²SCAN+rVV10 in our DFT code (PAW, 480 eV, dipole correction) relaxed up to 6 Å on each side of the interface, and the same atoms of each slab alone, for up to three pairs of endings. The values are those of the pair with the highest work of separation less the cost of its two cuts, which is the potential's less what the bare slabs gain in DFT. Band edges are those of the unstrained bulk crystals in HSE06, plus any spin–orbit shift from r²SCAN in VASP, lined up by the atoms' potentials in each slab's middle, and followed to the interface along any field there.", "check_against_measurements": {"summary": "The valence offsets were compared with published measurements on 103 pairs, whatever face was measured, and the conduction offsets on 40, many of them derived from measured gaps. They were 0.91 and 0.93 eV off (root mean square). Half of the valence offsets were within 0.38 eV, but 19 missed by over 1 eV, and the worst by 3.9 eV. Sorted afterwards, those with a face that is said to be made neutral by a partly filled plane, or with a warning of a field, did no better than predicting no change, and those with a gap of over 6 eV were about 1.2 eV off. The work and the dipole are unchecked. About a fifth of the library was added after this comparison: most of its magnets, ordered alloys and semimetals, every crystal of over 24 atoms, and those with Pr, Nd or a noble gas.", "properties": {"valence offset": {"bar": "missed, with a mean error in a change of 0.92 eV, against a bar of 0.35 and 1.76 for predicting no change", "least_change_taken_as_resolved": "0.95 eV"}, "conduction offset": {"bar": "missed, with a mean error in a change of 0.70 eV, against a bar of 0.35 and 1.42 for predicting no change", "least_change_taken_as_resolved": "0.95 eV"}}}, "warnings": ["Nothing tests how far the two crystals would react in time, or whether this interface could be grown. Other faces, endings or oxygen contents can give very different values."], "caution": "Some of these results are doubtful; see the notes after them.", "substrate": {"formula": "Cu2ZnGeS4", "space_group": "I-42m", "lattice_lengths_A": [5.262, 5.262, 10.58], "face": "(001)", "cells_in_the_ending": 1, "outer_planes_before_relaxing": "Cu, S₂ at 1.3 Å, ZnGe at 2.6 Å (the cut goes through a plane of Cu₂, and leaves it partly filled, with Cu)", "on_the_relaxed_bare_face": "each element's outermost atom lies at a depth of 0.0 Å for Cu, 0.3 Å for S, 1.6 Å for Zn and 1.7 Å for Ge", "hse06_gap_eV": 1.66, "r2scan_rvv10_gap_without_spin_orbit_coupling_eV": 0.8, "spin_orbit_coupling_included": true, "bare_ionisation_energy_eV": 5.41, "bare_electron_affinity_eV": 3.75}, "film": {"formula": "CaMoO4", "space_group": "I4_1/a", "lattice_lengths_A": [5.209, 5.209, 11.305], "face": "(001)", "cells_in_the_ending": 1, "outer_planes_before_relaxing": "O₂, CaMo at 1.0 Å, O₂ at 1.9 Å, O₂ at 2.8 Å", "on_the_relaxed_bare_face": "each element's outermost atom lies at a depth of 0.0 Å for O, 1.0 Å for Mo and 1.0 Å for Ca", "note": "The lattice lengths are the unstrained crystal's, and the bare levels the strained film's.", "hse06_gap_eV": 4.82, "r2scan_rvv10_gap_without_spin_orbit_coupling_eV": 3.75, "spin_orbit_coupling_included": true, "bare_ionisation_energy_eV": 8.52, "bare_electron_affinity_eV": 3.7}, "fit": "1 cell of CaMoO₄(001) on 1 of Cu₂ZnGeS₄(001), with [100] along [100], in 27.7 Å² and 82 atoms; the film is strained by +1.0% and +1.0% in the plane and −0.9% along its normal", "values": {"valence_offset_eV": -3.59, "conduction_offset_eV": -0.43, "work_of_separation_J_per_m2": 0.66, "shortest_distance_across_A": 2.15, "interface_dipole_eV": -0.48, "alignment": "staggered (type II), with the lower conduction edge in CaMoO₄ and the higher valence edge in Cu₂ZnGeS₄"}, "standard_errors": {}, "definitions": {"valence_offset_eV": "The film's valence edge less the substrate's.", "conduction_offset_eV": "The film's conduction edge less the substrate's.", "work_of_separation_J_per_m2": "The energy to part the interface into two relaxed slabs, with the film still strained.", "shortest_distance_across_A": "The shortest distance between an atom of the substrate and one of the film.", "interface_dipole_eV": "How far joining raises the film's levels against the substrate's, from where a common vacuum level puts them."}, "search": ["the learned potential PET-MAD, with D3's dispersion, relaxed 32 placings, and has a work of separation of 0.75 J/m² for this one", "Cu₂ZnGeS₄ ends, before relaxing and in one cell of its face, in Cu, S₂ at 1.3 Å, ZnGe at 2.6 Å (the cut goes through a plane of Cu₂, and leaves it partly filled, with Cu)", "CaMoO₄ ends, before relaxing and in one cell of its face, in O₂, CaMo at 1.0 Å, O₂ at 1.9 Å, O₂ at 2.8 Å"], "other_endings": [], "bonding": "shortest distance across 2.15 Å (O–Cu, the film's atom first); contacts within 1.17 times their covalent radii and 0.7 Å of both atoms' shortest: O–Cu 7.2 per nm² at 2.15–2.16 Å", "structure": {"cell_A": [[5.262, 0.0, 0.0], [0.0, 5.262, 0.0], [0.0, 0.0, 60.48]], "symbols": "Cu S S Zn Ge S S Cu Cu S S Zn Ge S S Cu Cu S S Zn Ge S S Cu Cu S S Zn Ge S S Cu Cu S S Zn Ge S S Cu O O Ca Mo O O O O Ca Mo O O O O Ca Mo O O O O Ca Mo O O O O Ca Mo O O O O Ca Mo O O O O Ca Mo O O", "substrate_atoms": 40, "positions_from_the_learned_potential_A": [[2.62, 0.0, 7.79], [1.22, 1.54, 8.04], [4.03, 3.74, 8.04], [5.26, 0.0, 9.38], [2.63, 2.63, 9.42], [1.36, 3.93, 10.77], [3.9, 1.35, 10.77], [0.0, 2.63, 12.05], [2.63, 0.0, 12.08], [3.99, 3.99, 13.37], [1.28, 1.28, 13.37], [2.63, 2.63, 14.72], [0.0, 0.0, 14.72], [3.99, 1.28, 16.06], [1.28, 3.99, 16.06], [2.63, 0.0, 17.36], [0.0, 2.63, 17.36], [1.36, 1.36, 18.66], [3.91, 3.91, 18.66], [0.0, 0.0, 20.01], [2.63, 2.63, 20.01], [1.36, 3.91, 21.35], [3.91, 1.36, 21.35], [0.0, 2.63, 22.65], [2.63, 0.0, 22.65], [3.99, 3.99, 23.95], [1.28, 1.28, 23.95], [2.63, 2.63, 25.3], [0.0, 0.0, 25.3], [3.99, 1.28, 26.64], [1.28, 3.99, 26.64], [2.64, 5.26, 27.93], [0.0, 2.63, 27.97], [1.35, 1.32, 29.24], [3.91, 3.93, 29.24], [0.0, 5.26, 30.68], [2.63, 2.63, 30.56], [1.27, 3.72, 31.93], [3.99, 1.53, 31.93], [2.62, 0.0, 32.62], [3.5, 1.46, 52.69], [1.75, 3.79, 52.69], [5.26, 5.26, 51.66], [2.63, 2.63, 51.72], [1.33, 1.74, 50.82], [3.93, 3.53, 50.83], [3.88, 0.85, 49.9], [1.37, 4.42, 49.9], [5.26, 2.63, 48.97], [2.63, 0.0, 48.95], [1.82, 1.26, 47.99], [3.44, 4.01, 47.99], [0.82, 4.02, 47.11], [4.44, 1.25, 47.11], [2.63, 2.63, 46.14], [5.26, 0.0, 46.14], [4.01, 4.45, 45.17], [1.24, 0.82, 45.17], [1.24, 3.45, 44.31], [4.01, 1.82, 44.31], [2.63, 0.0, 43.34], [5.26, 2.63, 43.34], [4.44, 3.88, 42.37], [0.82, 1.39, 42.37], [3.45, 1.39, 41.51], [1.81, 3.89, 41.51], [5.26, 0.0, 40.54], [2.63, 2.63, 40.54], [1.38, 1.82, 39.57], [3.87, 3.45, 39.57], [3.89, 0.81, 38.67], [1.36, 4.46, 38.67], [5.26, 2.63, 37.75], [2.63, 0.0, 37.73], [1.79, 1.24, 36.76], [3.47, 4.03, 36.76], [0.85, 3.95, 35.85], [4.4, 1.32, 35.85], [2.62, 2.63, 34.98], [5.26, 0.0, 35.0], [4.04, 4.44, 34.01], [1.22, 0.83, 34.01]], "relaxed_positions_A": [[2.62, 0.0, 7.79], [1.22, 1.54, 8.04], [4.03, 3.74, 8.04], [5.26, 0.0, 9.38], [2.63, 2.63, 9.42], [1.36, 3.93, 10.77], [3.9, 1.35, 10.77], [0.0, 2.63, 12.05], [2.63, 0.0, 12.08], [3.99, 3.99, 13.37], [1.28, 1.28, 13.37], [2.63, 2.63, 14.72], [0.0, 0.0, 14.72], [3.99, 1.28, 16.06], [1.28, 3.99, 16.06], [2.63, 0.0, 17.36], [0.0, 2.63, 17.36], [1.36, 1.36, 18.66], [3.91, 3.91, 18.66], [0.0, 0.0, 20.01], [2.63, 2.63, 20.01], [1.36, 3.91, 21.35], [3.91, 1.36, 21.35], [0.0, 2.63, 22.65], [2.63, 0.0, 22.65], [3.99, 3.99, 23.95], [1.28, 1.28, 23.95], [2.63, 2.63, 25.3], [0.0, 0.0, 25.3], [3.99, 1.28, 26.64], [1.28, 3.99, 26.64], [2.63, 5.26, 27.93], [0.0, 2.63, 27.96], [1.35, 1.32, 29.24], [3.91, 3.94, 29.24], [-0.0, 5.26, 30.67], [2.63, 2.63, 30.55], [1.27, 3.71, 31.95], [3.99, 1.55, 31.95], [2.63, 0.0, 32.64], [3.51, 1.46, 52.65], [1.75, 3.79, 52.66], [5.26, 5.26, 51.62], [2.63, 2.63, 51.68], [1.33, 1.74, 50.79], [3.93, 3.52, 50.79], [3.88, 0.85, 49.86], [1.38, 4.42, 49.86], [5.26, 2.63, 48.94], [2.63, 0.0, 48.91], [1.82, 1.26, 47.95], [3.44, 4.01, 47.95], [0.82, 4.02, 47.08], [4.44, 1.25, 47.07], [2.63, 2.63, 46.1], [5.26, 0.0, 46.1], [4.01, 4.45, 45.13], [1.24, 0.82, 45.13], [1.24, 3.45, 44.28], [4.01, 1.81, 44.27], [2.63, 0.0, 43.3], [5.26, 2.63, 43.3], [4.44, 3.88, 42.33], [0.82, 1.39, 42.33], [3.45, 1.39, 41.48], [1.81, 3.88, 41.47], [5.26, 0.0, 40.5], [2.63, 2.63, 40.5], [1.38, 1.81, 39.53], [3.87, 3.45, 39.53], [3.88, 0.81, 38.67], [1.37, 4.45, 38.67], [5.26, 2.63, 37.7], [2.63, 0.0, 37.7], [1.78, 1.24, 36.74], [3.48, 4.03, 36.74], [0.88, 3.94, 35.87], [4.38, 1.32, 35.87], [2.63, 2.63, 34.9], [5.26, 0.0, 35.02], [4.05, 4.44, 34.03], [1.21, 0.82, 34.03]], "largest_force_eV_per_A": 0.027}, "notes_on_the_results": {"known_limit": "Our DFT code often warns that a k-mesh, which is shifted off Γ, lacks the crystal's symmetry. For 107 bulk crystals with that warning, the HSE06 gaps were within 0.1 eV of VASP's. Its effect on the slabs is untested. ", "warnings": ["Cu₂ZnGeS₄'s bare levels, and so the dipole, are those of its partly filled plane, and may be far from a real surface's. So may the line-up, where the crystals hardly bond."]}, "run_times": ["structure search with the learned potential PET-MAD and D3 (82 atoms): 234 s on 16 vCPUs (AMD EPYC).", "r²SCAN+rVV10 potentials and edges of a bulk crystal in our DFT code, 2 runs (8 to 12 atoms): 6 to 7 s each on 16 vCPUs (AMD EPYC).", "HSE06 band edges of a bulk crystal in our DFT code, 2 runs (8 to 12 atoms): 10 to 18 s each on 16 vCPUs (AMD EPYC).", "r²SCAN+rVV10 relaxation of a slab in our DFT code, 3 runs (40 to 82 atoms): 39 to 301 s each on 16 vCPUs (AMD EPYC, Intel Xeon).", "r²SCAN+rVV10 single point of a slab in our DFT code, 3 runs (40 to 82 atoms): 26 to 120 s each on 16 vCPUs (Intel Xeon)."]}